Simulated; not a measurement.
{"formula": "Y6RuS4", "space_group": "Cmcm", "property": "orbital make-up of the electronic states", "method": {"name": "r²SCAN, with Löwdin's projections of the states", "program": "our DFT code", "known_error": "In our tests on 61 crystals, our DFT code and VASP agreed within 0.05 eV on a centre and 1 point on a share nine times in ten, but another choice of orbitals often changes a share by 10 to 60% of itself, and typically moves a centre by 0.1 eV, or by 0.3 for an early metal's d and 0.7 for a metal's p."}, "notes": ["Our DFT code projects the states on free atoms' orbitals, made orthogonal by Löwdin's method, and our own script averages over energy, so counts and shares are approximate.", "A shell's centre is the mean energy of the middle 80% of its filled states, over all its element's atoms, and its marks are the means around their 10% and 90% points. Its count includes its share of the bonds, so a formally empty shell has one too.", "Energies are from the Fermi level, and states are counted down to −12 eV, or −17 for Y 4d and S 3p. A shell may have gaps between its marks, so its centre is a mean and needn't be a level. Weight in a distant band can pull a mark far out, and the centre too.", "Densities of states are of both spins, and are converged to about 5%, except beside narrow peaks and in dips. Those at the Fermi level are averaged over about 0.1 eV, so beside a steep edge they take in its tail.", "The rest of the states lies in shells that aren't named, such as most elements' outer s, or in no orbital, as between the atoms. Most metals' empty p shells aren't projected on, so their neighbours' counts and shares take in part of that weight.", "The d shell of Y is wide enough to take in part of the neighbours' states, so its weight in the filled states and at the Fermi level can be too high."], "structure": {"cell": {"a": 3.846, "b": 12.871, "c": 20.173}, "sites": [["Y", "4a", 0, 0, 0], ["Y", "4c", 0, 0.1754, 0.25], ["Y", "8f", 0, 0.2714, 0.591], ["Y", "8f", 0, 0.439, 0.1672], ["Ru", "4c", 0, 0.8278, 0.25], ["S", "8f", 0, 0.0853, 0.1232], ["S", "8f", 0, 0.3593, 0.0376]], "relaxed_in": "r²SCAN", "starting_structure": "a guess, made by putting other elements into another crystal's structure, and relaxing or resizing it with learned potentials"}, "values": {"filled_shells": {"Y 4d": {"electrons_per_atom": 2.1, "centre_eV": -2.97, "lower_mark_eV": null, "upper_mark_eV": -0.4}, "Ru 4d": {"electrons_per_atom": 7.5, "centre_eV": -1.79, "lower_mark_eV": -2.2, "upper_mark_eV": -1.1}, "S 3p": {"electrons_per_atom": 4.7, "centre_eV": -5.27, "lower_mark_eV": -6.3, "upper_mark_eV": -4.3}}, "states_at_the_fermi_level_per_eV_per_atom": 0.41, "mean_states_per_eV_per_atom_in_ranges_from_the_fermi_level": {"−1.5 to 0 eV": 0.44, "−0.3 to 0 eV": 0.44, "0 to 0.3 eV": 0.48, "0 to 1.5 eV": 0.59}, "shares_at_the_fermi_level_percent": {"Y 4d": 70, "Ru 4d": 12, "S 3p": 5, "the rest": 13}, "states_at_the_fermi_level_per_eV_per_atom_of_its_element": {"Y 4d": 0.53, "Ru 4d": 0.54, "S 3p": 0.054}}, "ground_state": {"method": "r²SCAN", "program": "our DFT code", "energy_above_hull_meV_per_atom": 0, "magnetic_order": "none"}, "notes_on_the_results": {"notes": ["Part of Y 4d lies far down, among the s bands, which pull its lower mark down to −9.2 eV, so that isn't given as a value.", "Within 1.5 eV of the Fermi level the density of states, per eV and atom and averaged over about 0.1 eV, is highest (0.76) at +1.45 eV. Within 1.5 eV of the Fermi level it is lowest (0.21) at −1.25 eV."]}, "run_times": {"this_property": ["Our DFT code, r²SCAN single point with density of states (22 atoms, 300 k-points, 1,296-point k-mesh for the density of states): 2.5 min on 16 vCPUs (AMD EPYC)."]}}